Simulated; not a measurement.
{"formula": "Li2SrCu2As2", "space_group": "R-3m", "property": "orbital make-up of the electronic states", "method": {"name": "r²SCAN, with Löwdin's projections of the states", "program": "our DFT code", "known_error": "In our tests on 61 crystals, our DFT code and VASP agreed within 0.05 eV on a centre and 1 point on a share nine times in ten, but another choice of orbitals often changes a share by 10 to 60% of itself, and typically moves a centre by 0.1 eV, or by 0.3 for an early metal's d and 0.7 for a metal's p."}, "notes": ["Our DFT code projects the states on free atoms' orbitals, made orthogonal by Löwdin's method, and our own script averages over energy, so counts and shares are approximate.", "A shell's centre is the mean energy of the middle 80% of its filled states, over all its element's atoms, and its marks are the means around their 10% and 90% points. Its count includes its share of the bonds, so a formally empty shell has one too.", "Energies are from the Fermi level, and states are counted down to −12 eV, or −17 for As 4s and As 4p. A shell may have gaps between its marks, so its centre is a mean and needn't be a level. Weight in a distant band can pull a mark far out, and the centre too.", "Densities of states are of both spins, and are converged to about 5%, except beside narrow peaks and in dips. Those at the Fermi level are averaged over about 0.1 eV, so beside a steep edge they take in its tail.", "The rest of the states lies in shells that aren't named, such as most elements' outer s, or in no orbital, as between the atoms. Most metals' empty p shells aren't projected on, so their neighbours' counts and shares take in part of that weight.", "The empty d shell of Sr is projected on for the shares, and not for the counts.", "The d shell of Sr is wide enough to take in part of the neighbours' states, so its weight at the Fermi level can be too high."], "values": {"filled_shells": {"Cu 3d": {"electrons_per_atom": 9.8, "centre_eV": -3.22, "lower_mark_eV": -4.2, "upper_mark_eV": -2.1}, "As 4s": {"electrons_per_atom": 1.7, "centre_eV": -11.48, "lower_mark_eV": -11.9, "upper_mark_eV": -8.3}, "As 4p": {"electrons_per_atom": 4.7, "centre_eV": -3.3, "lower_mark_eV": -5.4, "upper_mark_eV": -1.4}}, "states_at_the_fermi_level_per_eV_per_atom": 0.11, "mean_states_per_eV_per_atom_in_ranges_from_the_fermi_level": {"−1.5 to 0 eV": 0.15, "−0.3 to 0 eV": 0.071, "0 to 0.3 eV": 0.14, "0 to 1.5 eV": 0.16}, "shares_at_the_fermi_level_percent": {"Sr 4d": 34, "As 4p": 24, "Cu 3d": 10, "As 4s": 1, "the rest": 31}, "states_at_the_fermi_level_per_eV_per_atom_of_its_element": {"Sr 4d": 0.26, "Cu 3d": 0.037, "As 4s": 0.002, "As 4p": 0.089}}, "structure": {"cell": {"a": 4.196, "c": 24.507}, "sites": [["Li", "6c", 0, 0, 0.1382], ["Sr", "3a", 0, 0, 0], ["Cu", "6c", 0, 0, 0.4279], ["As", "6c", 0, 0, 0.2461]], "relaxed_in": "r²SCAN", "starting_structure": "a guess, made by putting other elements into another crystal's structure, and relaxing or resizing it with learned potentials"}, "ground_state": {"method": "r²SCAN", "program": "our DFT code", "energy_above_hull_meV_per_atom": 0, "magnetic_order": "none"}, "notes_on_the_results": {"notes": ["Within 1.5 eV of the Fermi level the density of states, per eV and atom and averaged over about 0.1 eV, is highest (0.63) at the lower end of that range. Within 1.5 eV of the Fermi level it is lowest (0.063) at −0.15 eV."]}, "run_times": {"this_property": ["Our DFT code, r²SCAN single point with density of states, 2 runs (7 atoms, 10×10×10 k-mesh, 18×18×18 k-mesh for the density of states): 30 to 40 s each on 16 vCPUs (Intel Xeon).", "Of these, the runs added for the analysis of the shells (methods run: r²SCAN) used 8.0 vCPU-minutes.", "Of these, the runs added for the analysis of the Fermi level (methods run: r²SCAN) used 11 vCPU-minutes.", "A calculation may also rest on runs that weren't added for it."]}}